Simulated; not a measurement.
{"formula": "Ca4BiO(PO4)3", "space_group": "P2_1/m", "property": "orbital make-up of the electronic states", "method": {"name": "r²SCAN, with Löwdin's projections of the states", "program": "our DFT code", "known_error": "In our tests on 61 crystals, our DFT code and VASP agreed within 0.05 eV on a centre and 1 point on a share nine times in ten, but another choice of orbitals often changes a share by 10 to 60% of itself, and typically moves a centre by 0.1 eV, or by 0.3 for an early metal's d and 0.7 for a metal's p."}, "notes": ["Our DFT code projects the states on free atoms' orbitals, made orthogonal by Löwdin's method, and our own script averages over energy, so counts and shares are approximate.", "A shell's centre is the mean energy of the middle 80% of its filled states, over all its element's atoms, and its marks are the means around their 10% and 90% points. Its count includes its share of the bonds, so a formally empty shell has one too.", "What a shell has below the lowest energy that is counted, as in the 2s bands of N, O and F, is left out, so its count can be short.", "Energies are from the valence-band top, and states are counted down to −12 eV, or −17 for Bi 6s. A shell may have gaps between its marks, so its centre is a mean and needn't be a level. Weight in a distant band can pull a mark far out, and the centre too.", "The shares of the highest filled and the lowest empty state are means over any states that are degenerate with them. Those within 0.3 eV can differ, since a flatter band nearby can outweigh that state.", "The rest of the states lies in shells that aren't named, such as most elements' outer s, or in no orbital, as between the atoms. Most metals' empty p shells aren't projected on, so their neighbours' counts and shares take in part of that weight.", "The empty d shell of Ca is projected on for the shares, and not for the counts.", "The d shell of Ca is wide enough to take in part of the neighbours' states, so its weight in the filled states can be too high.", "These states are calculated without spin–orbit coupling, which would split Bi 6p.", "The remaining notes are on the crystal's structure and ground state.", "With spin–orbit coupling a gap in r²SCAN is usually too narrow, so it needn't be nearer the real one than the gap without."], "caution": "The crystal's structure or ground state is in some doubt; see the notes after the results.", "structure": {"cell": {"a": 9.425, "b": 6.919, "c": 9.451, "beta": 119.77}, "sites": [["Ca", "2e", 0.0004, 0.25, 0.2648], ["Ca", "2e", 0.7553, 0.25, 0.503], ["Ca", "4f", 0.3374, 0.5022, 0.1692], ["Bi", "2e", 0.2165, 0.25, 0.7171], ["P", "2e", 0.0293, 0.25, 0.9032], ["P", "2e", 0.3732, 0.25, 0.4671], ["P", "2e", 0.5987, 0.25, 0.1303], ["O", "2e", 0.122, 0.25, 0.0903], ["O", "2e", 0.4102, 0.25, 0.0406], ["O", "2e", 0.4642, 0.25, 0.3691], ["O", "2e", 0.4966, 0.25, 0.6507], ["O", "2e", 0.6673, 0.25, 0.0132], ["O", "2e", 0.8442, 0.25, 0.8318], ["O", "2e", 0.9963, 0.25, 0.5033], ["O", "4f", 0.0856, 0.0719, 0.843], ["O", "4f", 0.2616, 0.0706, 0.4164], ["O", "4f", 0.3426, 0.5718, 0.7563]], "relaxed_in": "r²SCAN", "starting_structure": "a guess, made by putting other elements into another crystal's structure, and relaxing or resizing it with learned potentials"}, "values": {"filled_shells": {"Bi 6s": {"electrons_per_atom": 1.9, "centre_eV": -7.88, "lower_mark_eV": -11.2, "upper_mark_eV": -0.6}, "Bi 6p": {"electrons_per_atom": 1.3, "centre_eV": -3.7, "lower_mark_eV": -6.7, "upper_mark_eV": -0.8}, "P 3p": {"electrons_per_atom": 1.0, "centre_eV": -5.56, "lower_mark_eV": -6.2, "upper_mark_eV": -3.8}, "O 2p": {"electrons_per_atom": 5.1, "centre_eV": -3.11, "lower_mark_eV": -6.3, "upper_mark_eV": -1.0}}, "shares_within_0.3_eV_of_the_valence_band_top_percent": {"O 2p": 82, "Bi 6s": 9, "Bi 6p": 3, "Ca 3d": 2, "the rest": 3}, "shares_within_0.3_eV_of_the_conduction_band_bottom_percent": {"Bi 6p": 63, "O 2p": 15, "Ca 3d": 7, "P 3p": 2, "the rest": 13}, "shares_of_the_highest_filled_state_percent": {"O 2p": 77, "Bi 6s": 14, "Bi 6p": 4, "Ca 3d": 2, "the rest": 3}, "shares_of_the_lowest_empty_state_percent": {"Bi 6p": 54, "O 2p": 15, "Ca 3d": 4, "P 3p": 2, "Bi 6s": 1, "the rest": 25}}, "ground_state": {"method": "r²SCAN", "program": "our DFT code", "energy_above_hull_meV_per_atom": 1, "magnetic_order": "none"}, "notes_on_the_results": {"notes": ["The remaining notes are on the crystal's structure and ground state.", "The ground state's band edges weren't searched for again with spin–orbit coupling, so its gap with that may be too wide.", "Without spin–orbit coupling, a wide gap in r²SCAN of an oxide of Bi is typically within about 10% of the measured edge of absorption."]}, "run_times": {"this_property": ["Our DFT code, r²SCAN single point with density of states, 2 runs (42 atoms, 36 k-points, 392-point k-mesh for the density of states): 1.9 min each on 16 vCPUs (AMD EPYC).", "Of these, the runs added for the analysis of the shells (methods run: r²SCAN) used 30 vCPU-minutes.", "Of these, the runs added for the analysis of the band edges (methods run: r²SCAN) used 30 vCPU-minutes.", "A calculation may also rest on runs that weren't added for it."]}}